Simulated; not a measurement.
{"reaction": "Hf(CH3O)3Cp + cyclo[OSiH2OSiH2OSiH2] → Hf(OSiH2OSiH2OSiH2(cyclo[CHCHCHCHCH]))(CH3O)3", "site": "cyclo[OSiH2OSiH2OSiH2] stands for a siloxane ring of three Si. The surface is silica.", "what": "Exchange, which opens the ring. It breaks Hf–C and Si–O, and makes Hf–O and Si–C.", "abbreviations": {"Cp": "cyclopentadienyl, C5H5"}, "about": "In area-selective deposition, unwanted growth often starts at a few sites or flaws of the surface that should stay bare. This is one first reaction at such a site, of a precursor, a fragment of one, an inhibitor, a co-reactant or a by-product. The second reactant is a small molecule that stands for one site of a surface, and its other groups only cap the bonds that would go on into the solid. It's free in the gas, so it lacks the solid's stiffness, crowding and neighbouring sites, and a cap that bends round and binds can set a value or a trend. Each molecule is taken as a monomer, though some dimerise, as many of Al's do. The entropies and rates are those of two free molecules, so they don't give a chance of sticking to a surface. The reaction was listed by rule, so the same pair may react faster in another way, and its molecules may never have been made. A complex may be held by a cap, and needn't be the lowest. Formulas show which atoms were joined at the start, and no multiple bonds.", "method": {"program": "PySCF 2.15.1, in Gaussian basis sets with density fitting. Elements beyond Kr have scalar-relativistic core potentials, and lighter ones no relativity.", "search": "The learned potential OrbMol-v2 searched each molecule's shapes, conformers and spins. It sought the path from random guesses with the bonds half made, and by drawing the free molecules together, and followed each saddle down on both sides. Isomers of one complex are taken to interconvert freely.", "structures": "The lowest few forms of each molecule and the lowest path's saddles were relaxed in ωB97X-D3(BJ), in def2-TZVP with def2-SVP on C and H. So were that path's intermediates, and the reactants' complex and the deepest one where the potential binds them by over 34 kJ/mol, in one whole spin. That functional also gave the harmonic vibrations (by finite differences), the dipoles, the Mayer bond orders and the Hirshfeld charges, whose free atoms are spherical, spin-restricted Hartree–Fock ones.", "energies": "Single points on those structures in def2-TZVPD, with no counterpoise correction. ωB97M-V is the main method, and each molecule has the spin that is lowest in it. Open shells are unrestricted, and so is a singlet saddle, pair's complex or molecule with a partly filled d shell, where ωB97X-D3(BJ) finds that lower. Those states were tested for stability only in that functional, from which the others start. The d⁰ molecules of Cr, Ru and Os were tested too, unless a doubt says otherwise, but are taken as open shells only where all four functionals prefer that by 8 kJ/mol or more, since exact exchange favours it. Other singlet molecules are restricted and untested. r²SCAN has no exact exchange, and usually puts barriers too low. Spin–orbit coupling is left out, but for the levels of free O, OH and halogen atoms, which are from separate first-order PBE0 runs in our DFT code.", "thermal_terms": "Ideal gases at 1 bar, of rigid rotors with unscaled harmonic vibrations, each in one conformer. The entropy of modes under about 100 cm⁻¹ is damped by Grimme's formula. All the methods share these terms.", "rates": "Transition-state theory from the free reactants over each saddle, with Eckart's tunnelling. That is in series with their meeting, as hard spheres 5 Å across, and with the products' parting, by detailed balance with such a meeting (or for a single product, with its falling apart at kT/h). They're forward rates, in the limit of high pressure, with any complex in a steady state. An error of 10 kJ/mol changes one eightfold at 300 °C. The shared entropies' error can be tenfold too, and isn't in the spread."}, "known_errors": ["Against measurements on small molecules, ωB97M-V missed three of our five marks. Its reaction enthalpies are off by 7 kJ/mol on average (8%) in 27 cases with no transition metal, which passed, and by 20 (24%) in 14 with one, which missed. Its 16 rates of abstraction are off threefold on average, which passed. Its 12 other rates are off twentyfold, and their changes between like cases by 106%, which missed. The worst are its only two of transition metals: Ti(NMe2)4 with NH3 is ten million times too slow, for no known reason, and Fe(CO)4 with H2, which changes spin, 20,000 times too fast. Its 20 activation energies are off by 7 kJ/mol (42%), which missed. In that order CCSD(T), which lacks that Ti case, is off by 6%, 16%, elevenfold, eightfold and 21%. Four more cases have no calculated rate. Nearly all the rates are of silanes and germanes, and none is of Mo, W, Ru, Rh or Ir, nor of an exchange between centres, a silylation, an addition to an oxo or a transfer of O.", "In 47 random cases with a rate, most of them small, a separate search from other random starts gave one over ten times higher in 1 (2%), by 300,000 times, and over ten times lower in 2.", "DFT refines only the potential's lowest saddle for a stage, unless that fails. ", "No site's model was checked against a measurement on a surface. So a small difference between two sites may be chance."], "molecules": {"Hf(CH3O)3Cp": {"spin": "singlet", "reacting_bonds": ["Hf–C 2.51 Å, order 0.32; summed over that group's 5 donor atoms, 1.56"], "charges_e": ["Hf +0.73"], "dipole_D": 1.52, "symmetry_number": 1}, "cyclo[OSiH2OSiH2OSiH2]": {"spin": "singlet", "reacting_bonds": ["Si–O 1.64 Å, order 1.11"], "charges_e": ["Si +0.51"], "dipole_D": 0.0, "symmetry_number": 6}, "Hf(OSiH2OSiH2OSiH2(cyclo[CHCHCHCHCH]))(CH3O)3": {"spin": "singlet", "reacting_bonds": ["Hf–O 2.00 Å, order 0.84", "Si–C 1.89 Å, order 0.94"], "charges_e": ["Hf +0.83", "Si +0.39"], "dipole_D": 1.98, "symmetry_number": 1}}, "the_parted_bond_in_the_product": "Hf–C 4.40 Å, order 0.00", "reaction_enthalpy_at_298_K_kJ_mol": {"ωB97M-V": 25.4, "PW6B95-D3(BJ)": 34.0, "PBE0-D3(BJ)": 24.9, "r²SCAN-D4": 25.8, "range": "9.1 kJ/mol, 33% of their mean size", "signs": "agree"}, "of_which_zero_point_kJ_mol": 1.4, "reaction_entropy_at_298_K_J_mol_K": -171.1, "ωB97M-V_reaction_free_energy_at_1_bar_kJ_mol": {"100 °C": 89.9, "200 °C": 107.5, "300 °C": 125.1, "400 °C": 142.4}, "paths": [{"whole_spin": "singlet", "tries": 248, "path": "The lowest found. A lower one may exist.", "stages": [{"imaginary_mode_cm-1": "114i", "enthalpy_over_the_free_reactants_at_298_K_kJ_mol": {"ωB97M-V": 122.9, "PW6B95-D3(BJ)": 121.0, "PBE0-D3(BJ)": 118.6, "r²SCAN-D4": 117.3, "range": "5.6 kJ/mol, 5% of their mean size", "signs": "agree"}, "of_which_zero_point_kJ_mol": 2.2, "entropy_at_298_K_J_mol_K": -197.8, "parting": ["Hf–C 2.55 Å, order 0.33; summed over that group's 5 donor atoms, 0.57", "Si–O 1.87 Å, order 0.65"], "forming": ["Hf–O 2.14 Å, order 0.50", "Si–C 2.20 Å, order 0.53"], "other_bonds_between_the_two": ["C–Si 2.45 Å, order 0.25"], "charge_on_the_first_reactants_atoms_e": 0.22, "structure_Å": "Hf 0.00 0.00 0.00; C -1.32 0.19 3.02; H -1.13 -0.66 3.69; H -2.40 0.23 2.80; H -1.05 1.12 3.55; O -0.58 0.06 1.84; C 2.56 1.40 1.28; H 2.12 1.25 2.28; H 3.55 0.92 1.26; H 2.69 2.48 1.11; O 1.74 0.85 0.28; C 0.79 -3.05 -0.91; H 0.24 -3.89 -0.46; H 1.86 -3.14 -0.63; H 0.72 -3.13 -2.01; O 0.27 -1.83 -0.47; C -2.66 1.21 -2.45; H -3.05 1.41 -3.45; C -2.64 -0.08 -1.82; H -2.77 -1.04 -2.33; C -2.51 0.12 -0.44; H -2.59 -0.67 0.32; C -2.50 1.54 -0.19; H -2.42 2.01 0.80; C -2.60 2.19 -1.40; H -2.60 3.27 -1.56; O 0.04 1.19 -1.78; Si -0.78 0.49 -3.31; H -1.70 -0.12 -4.33; H 0.05 -0.72 -3.05; O -0.14 1.68 -4.28; Si -0.21 3.30 -4.20; H -1.58 3.80 -4.45; H 0.74 3.88 -5.17; O 0.22 3.71 -2.66; Si 0.82 2.65 -1.57; H 0.49 3.18 -0.23; H 2.27 2.51 -1.80"}], "lowest_complexes_found": [{"what": "the reactants' complex", "enthalpy_over_the_free_reactants_at_298_K_kJ_mol": {"ωB97M-V": -63.7, "PW6B95-D3(BJ)": -61.3, "PBE0-D3(BJ)": -56.4, "r²SCAN-D4": -53.5, "range": "10.2 kJ/mol, 17% of their mean size", "signs": "agree"}, "entropy_at_298_K_J_mol_K": -204.5, "parting": ["Hf–C 2.50 Å, order 0.35; summed over that group's 5 donor atoms, 1.75", "Si–O 1.71 Å, order 0.86"], "forming": ["Hf–O 2.23 Å, order 0.35", "Si–C 3.85 Å, order 0.00"], "other_bonds_between_the_two": ["O–Si 2.13 Å, order 0.31", "O–Si 2.09 Å, order 0.34"], "charge_on_the_first_reactants_atoms_e": 0.26}]}], "rates": {"°C": [100, 200, 300, 400], "log10_rate_constant_cm3_per_molecule_and_s": {"ωB97M-V": [-33.9, -30.1, -27.6, -25.8], "PW6B95-D3(BJ)": [-33.7, -29.9, -27.4, -25.6], "PBE0-D3(BJ)": [-33.3, -29.6, -27.2, -25.4], "r²SCAN-D4": [-33.2, -29.5, -27.1, -25.3], "range": [0.7, 0.6, 0.5, 0.5]}, "ωB97M-V_log10_chance_per_collision": [-24.3, -20.5, -18.0, -16.2], "ωB97M-V_limited_at_300_°C_by": "a saddle", "ωB97M-V_tunnelling_factor_at_the_highest_saddle": [1.0, 1.0, 1.0, 1.0]}, "doubts": ["Some of these results are doubtful; see the notes after them."], "notes_on_the_results": {"doubts": ["In the product the new group has bent back and binds the metal again (Hf–O 2.43 Å, order 0.19), which lowers its enthalpy and entropy. A surface may not allow that, unless it's by a neighbouring group of the site itself."]}, "run_times": ["search over shapes, conformers and spins, with the learned potential OrbMol-v2, 2 runs (26 to 38 atoms): 138 to 244 s each on 16 vCPUs (AMD EPYC, Intel Xeon).", "ωB97X-D3(BJ) relaxations and vibrations, and single points in four functionals, in PySCF (26 atoms): 2,390 s on 16 vCPUs (AMD EPYC).", "search over shapes, conformers and spins, with the learned potential OrbMol-v2 (12 atoms): 23 s on 4 vCPUs (Intel Xeon).", "ωB97X-D3(BJ) relaxations and vibrations, and single points in four functionals, in PySCF (12 atoms): 376 s on 8 vCPUs (AMD EPYC).", "ωB97X-D3(BJ) relaxations and vibrations, and single points in four functionals, in PySCF (38 atoms): 11,771 s on 32 vCPUs (Intel Xeon).", "search for a reaction's path, with the learned potential OrbMol-v2, 2 runs (38 atoms): 3,625 to 3,780 s each on 16 vCPUs (AMD EPYC).", "ωB97X-D3(BJ) saddle search and vibrations, and single points in four functionals, in PySCF (38 atoms): 8,881 s on 32 vCPUs (AMD EPYC).", "ωB97X-D3(BJ) relaxation of a complex, its vibrations, and single points in four functionals, in PySCF (38 atoms): 7,433 s on 32 vCPUs (AMD EPYC)."]}